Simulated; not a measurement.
{"subject": "Diffusion of the Ta vacancy along the (10-11) twin boundary of TaN (WC type)", "series": ["Vacancies, alone or with a guest, diffusing along the (10-11) twin boundary of TaN (WC type), in which the moving element changes", "Diffusion of the Ta vacancy along grain boundaries of TaN (WC type), in which the boundary changes"], "method": "Plane-wave PAW r²SCAN, at a cutoff of 510 eV, with no spin–orbit coupling, zero-point energy, tunnelling or entropy. The periodic cell has 256 sites and one defect, 9.7 Å from its images. Its size is fixed, as are the atoms at its second boundary, 15.5 Å away. The perfect crystal's cell has 128 sites, and meshes that are about as dense. A learned potential proposed the defect's forms and the hops between them, some of several atoms at once, within about 4.5 Å of the boundary. An optimiser of ours then relaxed on r²SCAN's forces the forms that might be lowest, and the forms and saddles of the lowest routes, aiming at 0.03 eV/Å, on 4 k-points and with a Gaussian smearing of 0.25 eV. Those runs had no spin. Hops in which atoms pass from site to site in a ring round the cell were left out. Each relaxed hop was traced from end to end, in steps that move no atom by more than about 1 Å, so a short one may have no points but its ends and its top. No frequencies were calculated. Each energy is a single point on 21 k-points, with a search for lower electronic states, extrapolated from a smearing of 0.15 eV. There the program solves a few k-points and interpolates to the rest, and the search's trials take a coarser mesh. The other methods are such single points on r²SCAN's deciding structures, on 21 k-points, scaled to their own volume of TaN: PBEsol (480 eV, lengths × 0.9954) and RPBE (480 eV, lengths × 1.0098). Lengths, charges and moments are r²SCAN's. A route is a chain of hops that carries the defect on without end, at least partly along the named direction, and its migration barrier is its highest point over that defect's lowest form. Of the host's atoms only Ta was sent from site to site, so forms and routes with antisites weren't sought, though any that turned up count. They could raise or lower the barrier. The clean boundary has the crystal's composition, and a strongly bound defect may mean that a real one doesn't. Each migration barrier counts from the lowest state in its own cell, so where the boundary binds the mover it can have a higher one than the crystal and still carry more.", "known_errors": "In random cases without a gap, a second search, twice as hard and on another potential, changed the easiest direction's value by 0.03 eV on average (2% of the mean value), and by over 0.1 eV in 4 of 32, and the other direction's by 0.02 eV on average (1% of the mean value), and by over 0.1 eV in 3 of 32. In tests, mostly of metals' grain boundaries, a new search in a cell of about twice the area changed the easiest direction's value by 0.15 eV on average (8% of the mean value), and by over 0.1 eV in 7 of 12, and the other direction's by 0.13 eV on average (6% of the mean value), and by over 0.1 eV in 3 of 11. One ordered boundary or interface at 0 K isn't a real one, which is more disordered and has many routes.", "lab_check": "Too few measurements could be compared to pass or fail our migration barriers in conducting compounds. The mean error of r²SCAN was 1.56 eV for 3 loosely measured activation energies of guests in films of TiN (205% of their size, with all of ours too high). Such measurements disagree widely, and a film may have open gaps between its grains.", "clean_boundary": {"method": "r²SCAN", "crystal": "WC type", "disorientation_deg": 82.79, "energy_J_m2": 1.628, "excess_volume_A": 0.28, "work_of_separation_J_m2": 4.86, "roomiest_hole_radius_A": 2.07, "roomiest_hole_radius_in_the_bulk_A": 1.84, "repeat_in_coincidence_cells": 1, "found_by": "A search of 859 trials on interatomic potentials, ranked by the learned PET-MAD, varied the grains' slide, the boundary's number of atoms and its repeat, at the crystal's composition. r²SCAN relaxed the lowest candidates, and this is the lowest of those that ended soundly, or the simplest that ties with it."}, "in_the_perfect_crystal": [{"defect": "the Ta vacancy", "searched": {"PET-MAD": {"starts": 5, "forms": 2, "paths": 8}, "r²SCAN": {"forms": 2, "paths": 1}}, "forms": [{"form": "A", "emptiest_Ta_site_before_it_was_emptied": {"neighbours_A": {"N": [2.23, 2.23, 2.23, 2.23, 2.23, 2.23]}, "next_atom_beyond_those_A": 2.88, "Voronoi_volume_A3": 10.8}, "nearest_atom_to_that_site_now_A": 2.33, "over_the_lowest_form_eV": {"r²SCAN": 0.0}}, {"form": "B", "emptiest_Ta_site_before_it_was_emptied": {"neighbours_A": {"N": [2.23, 2.23, 2.23, 2.23, 2.23, 2.23]}, "next_atom_beyond_those_A": 2.88, "Voronoi_volume_A3": 10.8}, "nearest_atom_to_that_site_now_A": 1.45, "host_atoms_well_off_their_sites": 1, "over_the_lowest_form_eV": {"r²SCAN": 2.03}}], "main_hops": [{"hop": 1, "between_forms": ["A", "B"], "atoms_that_move_A": [["Ta", 1.32]], "Ta_at_the_top": {"neighbours_A": {"N": [1.99, 1.99, 1.99]}, "next_atom_beyond_those_A": 3.11, "Voronoi_volume_A3": 14.5, "Bader_charge_e": 1.78}, "top_over_its_two_ends_eV": {"r²SCAN": [2.05, 0.03]}, "top_over_the_lowest_form_eV": {"r²SCAN": 2.05}}], "lowest_route_in_any_direction": {"hops_in_a_repeat": 2, "repeat_A": 2.88, "highest_hop": 1, "migration_barrier_eV": {"r²SCAN": 2.05, "PBEsol": 1.88, "RPBE": 1.71}}}], "at_the_boundary": [{"defect": "the Ta vacancy", "searched": {"PET-MAD": {"starts": 20, "forms": 15, "paths": 91}, "r²SCAN": {"forms": 9, "paths": 4, "further_tops_looked_at": 1}}, "forms": [{"form": "A", "emptiest_Ta_site_before_it_was_emptied": {"height_A": 1.02, "neighbours_A": {"N": [2.13, 2.13, 2.24, 2.24, 2.31, 2.48]}, "next_atom_beyond_those_A": 2.78, "Voronoi_volume_A3": 11.6}, "nearest_atom_to_that_site_now_A": 2.23, "over_the_lowest_form_eV": {"r²SCAN": 0.0}}, {"form": "B", "emptiest_Ta_site_before_it_was_emptied": {"height_A": 1.12, "neighbours_A": {"N": [2.06, 2.16, 2.25, 2.27, 2.27]}, "next_atom_beyond_those_A": 2.78, "Voronoi_volume_A3": 11.9}, "nearest_atom_to_that_site_now_A": 2.01, "over_the_lowest_form_eV": {"r²SCAN": 0.8}}, {"form": "C", "emptiest_Ta_site_before_it_was_emptied": {"height_A": 3.02, "neighbours_A": {"N": [2.2, 2.2, 2.23, 2.23, 2.23, 2.24]}, "next_atom_beyond_those_A": 2.88, "Voronoi_volume_A3": 10.8}, "nearest_atom_to_that_site_now_A": 2.29, "over_the_lowest_form_eV": {"r²SCAN": 0.85}}, {"form": "D", "emptiest_Ta_site_before_it_was_emptied": {"height_A": 4.87, "neighbours_A": {"N": [2.22, 2.22, 2.23, 2.23, 2.23, 2.25]}, "next_atom_beyond_those_A": 2.88, "Voronoi_volume_A3": 10.8}, "nearest_atom_to_that_site_now_A": 2.32, "over_the_lowest_form_eV": {"r²SCAN": 0.87}}, {"form": "E", "emptiest_Ta_site_before_it_was_emptied": {"height_A": 2.96, "neighbours_A": {"N": [2.08, 2.22, 2.23, 2.23, 2.23, 2.23]}, "next_atom_beyond_those_A": 2.88, "Voronoi_volume_A3": 10.5}, "nearest_atom_to_that_site_now_A": 2.1, "over_the_lowest_form_eV": {"r²SCAN": 1.04}}, {"form": "F", "emptiest_Ta_site_before_it_was_emptied": {"height_A": 1.12, "neighbours_A": {"N": [2.06, 2.16, 2.25, 2.27, 2.27]}, "next_atom_beyond_those_A": 2.78, "Voronoi_volume_A3": 11.9}, "nearest_atom_to_that_site_now_A": 1.5, "host_atoms_well_off_their_sites": 1, "over_the_lowest_form_eV": {"r²SCAN": 1.85}}, {"form": "G", "emptiest_Ta_site_before_it_was_emptied": {"height_A": 1.02, "neighbours_A": {"N": [2.13, 2.13, 2.24, 2.24, 2.31, 2.48]}, "next_atom_beyond_those_A": 2.78, "Voronoi_volume_A3": 11.6}, "nearest_atom_to_that_site_now_A": 1.55, "host_atoms_well_off_their_sites": 1, "over_the_lowest_form_eV": {"r²SCAN": 1.97}}, {"form": "H", "emptiest_Ta_site_before_it_was_emptied": {"height_A": 4.87, "neighbours_A": {"N": [2.22, 2.22, 2.23, 2.23, 2.23, 2.25]}, "next_atom_beyond_those_A": 2.88, "Voronoi_volume_A3": 10.8}, "nearest_atom_to_that_site_now_A": 1.45, "host_atoms_well_off_their_sites": 1, "over_the_lowest_form_eV": {"r²SCAN": 2.8}}], "main_hops": [{"hop": 1, "between_forms": ["A", "G"], "atoms_that_move_A": [["Ta", 1.51]], "Ta_at_the_top": {"height_A": 0.85, "neighbours_A": {"N": [2.01, 2.01, 2.2]}, "next_atom_beyond_those_A": 2.54, "Voronoi_volume_A3": 13.2, "Bader_charge_e": 1.84}, "top_over_its_two_ends_eV": {"r²SCAN": [2.22, 0.24]}, "top_over_the_lowest_form_eV": {"r²SCAN": 2.22}}, {"hop": 2, "between_forms": ["C", "B"], "atoms_that_move_A": [["Ta", 2.49]], "Ta_at_the_top": {"height_A": 2.38, "neighbours_A": {"N": [2.01, 2.02, 2.02]}, "next_atom_beyond_those_A": 2.97, "Voronoi_volume_A3": 14.0, "Bader_charge_e": 1.87}, "top_over_its_two_ends_eV": {"r²SCAN": [1.59, 1.64]}, "top_over_the_lowest_form_eV": {"r²SCAN": 2.44}}, {"hop": 3, "between_forms": ["C", "B"], "atoms_that_move_A": [["Ta", 2.81]], "Ta_at_the_top": {"height_A": 1.86, "neighbours_A": {"N": [2.0, 2.01]}, "next_atom_beyond_those_A": 2.31, "Voronoi_volume_A3": 13.1, "Bader_charge_e": 1.93, "moment_muB": 0.02}, "top_over_its_two_ends_eV": {"r²SCAN": [3.08, 3.14]}, "top_over_the_lowest_form_eV": {"r²SCAN": 3.93}}], "lowest_route_along_[1-210]": {"hops_in_a_repeat": 2, "repeat_A": {"[1-210]": 2.94, "[10-1-2]": 0.0}, "highest_hop": 1, "migration_barrier_eV": {"r²SCAN": 2.22, "PBEsol": 2.08, "RPBE": 2.0}}, "lowest_route_along_[10-1-2]": {"hops_in_a_repeat": 2, "repeat_A": {"[1-210]": 1.47, "[10-1-2]": 3.84}, "highest_hop": 3, "migration_barrier_eV": {"r²SCAN": 3.93, "PBEsol": 3.72, "RPBE": 3.73}}}], "result": {"in the perfect crystal": {"migration_barrier_eV": {"r²SCAN": 2.05, "PBEsol": 1.88, "RPBE": 1.71}}, "along [1-210]": {"migration_barrier_eV": {"r²SCAN": 2.22, "PBEsol": 2.08, "RPBE": 2.0}}, "along [10-1-2]": {"migration_barrier_eV": {"r²SCAN": 3.93, "PBEsol": 3.72, "RPBE": 3.73}}, "segregation_energy_eV_negative_if_bound": {"r²SCAN": -1.08, "PBEsol": -1.03, "RPBE": -1.06}, "easiest_top_over_the_lowest_state_in_the_perfect_crystal_eV": {"r²SCAN": 1.14, "PBEsol": 1.06, "RPBE": 0.94}, "easiest_direction_less_the_perfect_crystal_eV": {"r²SCAN": 0.16, "PBEsol": 0.2, "RPBE": 0.29}, "agreement": "The methods agree on the sign. In r²SCAN, PBEsol and RPBE the migration barrier is higher along the boundary. They span 0.13 eV, or 45% of the largest.", "with_the_segregation_energy_counted": {"about": "That difference plus the segregation energy is the change in the activation energy of the flux that this defect carries, while it's dilute and in equilibrium with the perfect crystal. A strongly bound one soon fills its sites, and then gains less. Another defect may carry more.", "easiest_direction_less_the_perfect_crystal_eV": {"r²SCAN": -0.91, "PBEsol": -0.82, "RPBE": -0.77}, "agreement": "The methods agree on the sign. In r²SCAN, PBEsol and RPBE that flux has a lower activation energy along the boundary. They span 0.14 eV, or 15% of the largest."}, "log10_rates": {"about": "The common logarithm of (kT/h) exp(−E/kT), per second, with that migration barrier as E. The prefactor is assumed, and entropies and correlation are left out, so it may be off by a few powers of ten. It's for a defect that is already there.", "at_100_C": {"easiest direction": {"r²SCAN": -17.1, "PBEsol": -15.2, "RPBE": -14.1, "spread": 3.0}, "perfect crystal": {"r²SCAN": -14.8, "PBEsol": -12.5, "RPBE": -10.2, "spread": 4.6}}, "at_400_C": {"easiest direction": {"r²SCAN": -3.5, "PBEsol": -2.4, "RPBE": -1.8, "spread": 1.7}, "perfect crystal": {"r²SCAN": -2.2, "PBEsol": -0.9, "RPBE": 0.3, "spread": 2.5}}}}, "structures": {"of": "the Ta vacancy, at the boundary, relaxed in r²SCAN", "cell_A": [[5.873, 7.6913, 0.0], [-5.873, 7.6913, 0.0], [0.0, 0.0, 31.0727]], "boundary_at_z_A": 15.54, "symbols": "N N N N N N N N N N N N N N N N Ta Ta Ta Ta Ta Ta Ta Ta Ta Ta Ta Ta Ta Ta Ta Ta N N N N N N N N N N N N N N N N N N N N N N N N N N N N N N N N N N N N N N N N N N N N N N N N N N N N N N N N N N N N N N N N N N N N N N N N N N N N N N N N N N N N N N N N N N N N N N N N N N N N N N N N N N N N N N N N Ta Ta Ta Ta Ta Ta Ta Ta Ta Ta Ta Ta Ta Ta Ta Ta Ta Ta Ta Ta Ta Ta Ta Ta Ta Ta Ta Ta Ta Ta Ta Ta Ta Ta Ta Ta Ta Ta Ta Ta Ta Ta Ta Ta Ta Ta Ta Ta Ta Ta Ta Ta Ta Ta Ta Ta Ta Ta Ta Ta Ta Ta Ta Ta Ta Ta Ta Ta Ta Ta Ta Ta Ta Ta Ta Ta Ta Ta Ta Ta Ta Ta Ta Ta Ta Ta Ta Ta Ta Ta Ta Ta Ta Ta Ta Ta Ta Ta Ta Ta Ta Ta Ta Ta Ta Ta Ta Ta Ta Ta Ta", "lowest_form_A": [[-0.73, 3.06, 1.44], [2.2, 0.39, 30.19], [-2.2, 6.9, 1.44], [0.73, 4.24, 30.19], [-3.67, 10.75, 1.44], [-0.73, 8.08, 30.19], [0.73, 6.9, 1.44], [3.67, 4.24, 30.19], [-0.73, 10.75, 1.44], [2.2, 8.08, 30.19], [-2.2, 14.59, 1.44], [0.73, 11.93, 30.19], [2.2, 10.75, 1.44], [5.14, 8.08, 30.19], [0.73, 14.59, 1.44], [3.67, 11.93, 30.19], [2.2, 0.92, 1.12], [-0.73, 2.7, 30.06], [0.73, 4.76, 1.12], [-2.2, 6.55, 30.06], [-0.73, 8.61, 1.12], [-3.67, 10.39, 30.06], [3.67, 4.76, 1.12], [0.73, 6.55, 30.06], [2.2, 8.61, 1.12], [-0.73, 10.39, 30.06], [0.73, 12.45, 1.12], [-2.2, 14.24, 30.06], [5.14, 8.61, 1.12], [2.2, 10.39, 30.06], [3.67, 12.45, 1.12], [0.73, 14.24, 30.06], [2.2, 0.94, 3.37], [0.73, 2.63, 5.26], [0.73, 0.46, 7.17], [-0.74, 2.14, 9.07], [2.2, -0.02, 11.0], [0.64, 1.67, 12.82], [-0.72, 3.4, 14.66], [2.2, 0.84, 17.04], [-0.74, 2.93, 18.9], [0.73, 1.24, 20.79], [0.73, 3.39, 22.7], [2.2, 1.7, 24.61], [-0.73, 3.85, 26.52], [0.73, 2.16, 28.45], [0.73, 4.79, 3.37], [-0.73, 6.47, 5.26], [-0.73, 4.31, 7.17], [-2.2, 5.99, 9.08], [0.74, 3.81, 11.0], [-0.72, 5.5, 12.91], [-2.14, 7.21, 14.64], [0.73, 4.64, 16.96], [-2.2, 6.78, 18.9], [-0.74, 5.08, 20.79], [-0.73, 7.24, 22.7], [0.74, 5.54, 24.61], [-2.2, 7.7, 26.52], [-0.73, 6.01, 28.45], [-0.73, 8.64, 3.37], [-2.2, 10.32, 5.26], [-2.2, 8.15, 7.17], [-3.67, 9.83, 9.07], [-0.72, 7.66, 10.98], [-2.11, 9.36, 12.82], [-3.67, 11.11, 14.69], [-0.73, 8.52, 16.94], [-3.67, 10.63, 18.91], [-2.2, 8.93, 20.79], [-2.2, 11.08, 22.7], [-0.73, 9.39, 24.61], [-3.67, 11.54, 26.52], [-2.2, 9.86, 28.45], [3.67, 4.79, 3.37], [2.2, 6.47, 5.26], [2.2, 4.3, 7.17], [0.74, 5.98, 9.09], [3.67, 3.81, 11.0], [2.2, 5.48, 12.93], [0.73, 7.31, 14.65], [3.67, 4.64, 16.96], [0.73, 6.76, 18.89], [2.2, 5.08, 20.79], [2.2, 7.24, 22.7], [3.67, 5.54, 24.61], [0.74, 7.7, 26.52], [2.2, 6.01, 28.45], [2.2, 8.64, 3.37], [0.74, 10.32, 5.26], [0.74, 8.15, 7.17], [-0.73, 9.83, 9.07], [2.2, 7.66, 10.99], [0.74, 9.35, 12.92], [-0.75, 11.09, 14.66], [2.2, 8.51, 16.96], [-0.72, 10.62, 18.9], [0.74, 8.92, 20.79], [0.74, 11.08, 22.7], [2.2, 9.39, 24.61], [-0.73, 11.54, 26.52], [0.73, 9.86, 28.45], [0.73, 12.48, 3.37], [-0.73, 14.16, 5.26], [-0.73, 12.0, 7.17], [-2.21, 13.67, 9.09], [0.74, 11.52, 10.99], [-0.74, 13.19, 12.91], [-2.19, 15.0, 14.65], [0.74, 12.38, 16.94], [-2.2, 14.46, 18.89], [-0.73, 12.77, 20.79], [-0.73, 14.93, 22.7], [0.74, 13.24, 24.61], [-2.2, 15.39, 26.52], [-0.73, 13.7, 28.45], [5.14, 8.64, 3.37], [3.67, 10.32, 5.26], [3.67, 8.15, 7.17], [2.2, 9.83, 9.08], [5.13, 7.66, 10.98], [3.67, 9.35, 12.92], [2.2, 11.12, 14.65], [5.14, 8.52, 16.94], [2.2, 10.62, 18.89], [3.67, 8.92, 20.79], [3.67, 11.08, 22.7], [5.14, 9.39, 24.61], [2.2, 11.54, 26.52], [3.67, 9.86, 28.45], [3.67, 12.48, 3.37], [2.2, 14.16, 5.26], [2.2, 12.0, 7.17], [0.73, 13.68, 9.08], [3.67, 11.52, 10.99], [2.2, 13.2, 12.93], [0.68, 14.9, 14.64], [3.66, 12.38, 16.94], [0.74, 14.47, 18.9], [2.2, 12.77, 20.79], [2.2, 14.93, 22.7], [3.67, 13.24, 24.61], [0.73, 15.39, 26.52], [2.2, 13.7, 28.45], [0.73, 2.59, 3.02], [0.73, 0.42, 4.94], [-0.73, 2.1, 6.85], [0.74, 3.78, 8.76], [0.72, 1.61, 10.67], [-0.74, 3.29, 12.56], [-0.78, 2.98, 16.64], [0.74, 1.3, 18.55], [0.73, 3.44, 20.47], [2.2, 1.75, 22.38], [0.74, 0.06, 24.29], [0.73, 2.22, 26.2], [2.2, 0.52, 28.11], [-0.73, 6.43, 3.02], [-0.73, 4.27, 4.94], [-2.2, 5.95, 6.85], [-0.73, 7.63, 8.76], [-0.73, 5.46, 10.67], [-2.2, 7.18, 12.6], [0.74, 4.97, 14.54], [-2.21, 6.86, 16.62], [-0.74, 5.14, 18.54], [-0.73, 7.28, 20.47], [0.73, 5.59, 22.38], [-0.73, 3.9, 24.29], [-0.73, 6.06, 26.2], [0.73, 4.36, 28.11], [-2.2, 10.28, 3.02], [-2.2, 8.12, 4.94], [-3.67, 9.8, 6.85], [-2.2, 11.47, 8.76], [-2.19, 9.3, 10.67], [-3.67, 10.91, 12.63], [-0.8, 8.78, 14.49], [-3.67, 10.64, 16.6], [-2.2, 8.99, 18.55], [-2.2, 11.13, 20.47], [-0.73, 9.44, 22.38], [-2.2, 7.75, 24.29], [-2.2, 9.91, 26.2], [-0.73, 8.21, 28.11], [2.2, 6.43, 3.02], [2.2, 4.27, 4.94], [0.74, 5.95, 6.85], [2.2, 7.62, 8.76], [2.2, 5.44, 10.69], [0.73, 7.15, 12.58], [3.66, 4.97, 14.54], [0.75, 6.79, 16.65], [2.2, 5.12, 18.55], [2.2, 7.28, 20.47], [3.67, 5.59, 22.38], [2.2, 3.9, 24.29], [2.2, 6.06, 26.2], [3.67, 4.36, 28.11], [0.73, 10.28, 3.02], [0.73, 8.12, 4.94], [-0.73, 9.8, 6.85], [0.73, 11.48, 8.76], [0.74, 9.3, 10.66], [-0.73, 10.98, 12.56], [2.2, 8.83, 14.52], [-0.68, 10.67, 16.64], [0.74, 8.97, 18.55], [0.74, 11.13, 20.47], [2.2, 9.44, 22.38], [0.74, 7.75, 24.29], [0.74, 9.91, 26.2], [2.2, 8.21, 28.11], [-0.73, 14.12, 3.02], [-0.73, 11.96, 4.94], [-2.2, 13.64, 6.85], [-0.74, 15.32, 8.76], [-0.73, 13.15, 10.67], [-2.2, 14.84, 12.58], [0.72, 12.67, 14.53], [-2.21, 14.48, 16.65], [-0.73, 12.83, 18.54], [-0.73, 14.98, 20.47], [0.74, 13.28, 22.38], [-0.73, 11.6, 24.29], [-0.73, 13.75, 26.2], [0.73, 12.05, 28.11], [3.67, 10.28, 3.02], [3.67, 8.12, 4.94], [2.2, 9.8, 6.85], [3.67, 11.48, 8.76], [3.66, 9.3, 10.66], [2.2, 11.0, 12.58], [5.2, 8.78, 14.49], [2.2, 10.65, 16.65], [3.67, 8.97, 18.55], [3.67, 11.13, 20.47], [5.14, 9.44, 22.38], [3.67, 7.75, 24.29], [3.67, 9.91, 26.2], [5.14, 8.21, 28.11], [2.2, 14.12, 3.02], [2.2, 11.96, 4.94], [0.73, 13.64, 6.85], [2.2, 15.32, 8.76], [2.2, 13.16, 10.68], [0.74, 14.87, 12.6], [3.69, 12.67, 14.53], [0.75, 14.55, 16.62], [2.2, 12.84, 18.54], [2.2, 14.98, 20.48], [3.67, 13.28, 22.38], [2.2, 11.6, 24.29], [2.2, 13.75, 26.2], [3.67, 12.05, 28.11]], "top_of_the_easiest_route_A": [[-0.73, 3.06, 1.44], [2.2, 0.39, 30.19], [-2.2, 6.9, 1.44], [0.73, 4.24, 30.19], [-3.67, 10.75, 1.44], [-0.73, 8.08, 30.19], [0.73, 6.9, 1.44], [3.67, 4.24, 30.19], [-0.73, 10.75, 1.44], [2.2, 8.08, 30.19], [-2.2, 14.59, 1.44], [0.73, 11.93, 30.19], [2.2, 10.75, 1.44], [5.14, 8.08, 30.19], [0.73, 14.59, 1.44], [3.67, 11.93, 30.19], [2.2, 0.92, 1.12], [-0.73, 2.7, 30.06], [0.73, 4.76, 1.12], [-2.2, 6.55, 30.06], [-0.73, 8.61, 1.12], [-3.67, 10.39, 30.06], [3.67, 4.76, 1.12], [0.73, 6.55, 30.06], [2.2, 8.61, 1.12], [-0.73, 10.39, 30.06], [0.73, 12.45, 1.12], [-2.2, 14.24, 30.06], [5.14, 8.61, 1.12], [2.2, 10.39, 30.06], [3.67, 12.45, 1.12], [0.73, 14.24, 30.06], [2.2, 0.94, 3.37], [0.73, 2.63, 5.26], [0.73, 0.46, 7.16], [-0.74, 2.14, 9.07], [2.2, -0.03, 10.99], [0.64, 1.67, 12.81], [-0.72, 3.4, 14.66], [2.23, 0.81, 17.07], [-0.73, 2.93, 18.9], [0.74, 1.24, 20.8], [0.74, 3.39, 22.7], [2.2, 1.7, 24.61], [-0.73, 3.85, 26.52], [0.74, 2.16, 28.45], [0.73, 4.79, 3.37], [-0.74, 6.47, 5.26], [-0.74, 4.3, 7.17], [-2.2, 5.98, 9.08], [0.73, 3.82, 10.99], [-0.73, 5.51, 12.92], [-2.21, 7.18, 14.66], [0.73, 4.67, 16.95], [-2.2, 6.77, 18.92], [-0.73, 5.08, 20.79], [-0.73, 7.24, 22.71], [0.74, 5.55, 24.61], [-2.2, 7.7, 26.52], [-0.73, 6.01, 28.45], [-0.74, 8.64, 3.37], [-2.2, 10.32, 5.26], [-2.2, 8.15, 7.16], [-3.67, 9.83, 9.07], [-0.73, 7.66, 10.98], [-2.19, 9.39, 12.75], [-3.63, 11.08, 14.67], [-0.77, 8.53, 16.98], [-3.67, 10.63, 18.91], [-2.2, 8.93, 20.81], [-2.2, 11.08, 22.71], [-0.73, 9.39, 24.61], [-3.67, 11.54, 26.52], [-2.2, 9.86, 28.45], [3.67, 4.79, 3.37], [2.2, 6.47, 5.26], [2.2, 4.3, 7.17], [0.73, 5.98, 9.08], [3.67, 3.81, 10.99], [2.2, 5.48, 12.91], [0.77, 7.22, 14.65], [3.67, 4.64, 16.98], [0.73, 6.77, 18.9], [2.2, 5.08, 20.79], [2.2, 7.24, 22.7], [3.67, 5.55, 24.61], [0.74, 7.7, 26.52], [2.2, 6.01, 28.45], [2.2, 8.64, 3.37], [0.73, 10.32, 5.26], [0.73, 8.15, 7.16], [-0.74, 9.83, 9.07], [2.2, 7.65, 10.98], [0.82, 9.37, 12.81], [-0.72, 11.08, 14.65], [2.2, 8.51, 16.94], [-0.72, 10.63, 18.92], [0.74, 8.93, 20.79], [0.74, 11.08, 22.7], [2.2, 9.39, 24.61], [-0.73, 11.54, 26.52], [0.74, 9.86, 28.45], [0.73, 12.48, 3.37], [-0.74, 14.16, 5.26], [-0.74, 12.0, 7.17], [-2.2, 13.67, 9.08], [0.74, 11.51, 10.98], [-0.74, 13.18, 12.9], [-2.21, 15.0, 14.65], [0.76, 12.39, 16.95], [-2.2, 14.46, 18.89], [-0.73, 12.77, 20.8], [-0.73, 14.93, 22.7], [0.74, 13.24, 24.61], [-2.2, 15.39, 26.52], [-0.73, 13.7, 28.45], [5.14, 8.64, 3.37], [3.67, 10.32, 5.26], [3.67, 8.15, 7.16], [2.2, 9.83, 9.07], [5.13, 7.66, 10.97], [3.67, 9.34, 12.91], [2.19, 11.1, 14.66], [5.14, 8.52, 16.94], [2.21, 10.62, 18.9], [3.67, 8.92, 20.79], [3.67, 11.08, 22.7], [5.14, 9.39, 24.61], [2.2, 11.54, 26.52], [3.67, 9.86, 28.45], [3.67, 12.48, 3.37], [2.2, 14.16, 5.26], [2.2, 12.0, 7.17], [0.73, 13.67, 9.08], [3.67, 11.52, 10.99], [2.19, 13.2, 12.92], [0.67, 14.9, 14.64], [3.67, 12.37, 16.95], [0.74, 14.47, 18.91], [2.21, 12.77, 20.8], [2.2, 14.93, 22.71], [3.67, 13.24, 24.61], [0.74, 15.39, 26.52], [2.2, 13.7, 28.45], [0.73, 2.59, 3.02], [0.73, 0.42, 4.94], [-0.74, 2.1, 6.85], [0.73, 3.78, 8.76], [0.72, 1.61, 10.66], [-0.74, 3.29, 12.57], [-0.75, 2.98, 16.65], [0.74, 1.29, 18.55], [0.74, 3.44, 20.48], [2.2, 1.75, 22.39], [0.74, 0.06, 24.3], [0.74, 2.22, 26.2], [2.2, 0.52, 28.12], [-0.74, 6.43, 3.02], [-0.74, 4.27, 4.94], [-2.2, 5.95, 6.85], [-0.74, 7.62, 8.75], [-0.74, 5.47, 10.68], [-2.21, 7.16, 12.6], [0.76, 4.97, 14.53], [-2.21, 6.83, 16.67], [-0.73, 5.14, 18.55], [-0.73, 7.28, 20.48], [0.74, 5.59, 22.38], [-0.73, 3.9, 24.29], [-0.73, 6.06, 26.2], [0.74, 4.36, 28.12], [-2.2, 10.28, 3.02], [-2.2, 8.11, 4.94], [-3.67, 9.79, 6.85], [-2.2, 11.47, 8.76], [-2.2, 9.3, 10.64], [-3.69, 10.93, 12.6], [-1.72, 9.13, 14.69], [-3.6, 10.6, 16.62], [-2.2, 8.98, 18.59], [-2.2, 11.14, 20.48], [-0.73, 9.44, 22.39], [-2.2, 7.75, 24.3], [-2.2, 9.91, 26.2], [-0.73, 8.21, 28.12], [2.2, 6.43, 3.02], [2.2, 4.27, 4.94], [0.73, 5.95, 6.85], [2.2, 7.62, 8.76], [2.2, 5.45, 10.68], [0.72, 7.17, 12.6], [3.67, 4.96, 14.52], [0.73, 6.82, 16.62], [2.2, 5.12, 18.54], [2.2, 7.28, 20.47], [3.67, 5.6, 22.38], [2.2, 3.91, 24.3], [2.2, 6.06, 26.2], [3.67, 4.36, 28.12], [0.73, 10.28, 3.02], [0.73, 8.11, 4.94], [-0.74, 9.79, 6.85], [0.73, 11.47, 8.76], [0.75, 9.3, 10.66], [-0.71, 10.96, 12.56], [2.15, 8.79, 14.5], [-0.72, 10.69, 16.71], [0.73, 8.98, 18.55], [0.74, 11.13, 20.48], [2.21, 9.44, 22.38], [0.74, 7.75, 24.29], [0.74, 9.91, 26.2], [2.2, 8.21, 28.12], [-0.74, 14.12, 3.02], [-0.74, 11.96, 4.94], [-2.2, 13.64, 6.85], [-0.74, 15.32, 8.75], [-0.74, 13.15, 10.67], [-2.21, 14.84, 12.57], [0.71, 12.66, 14.53], [-2.2, 14.48, 16.64], [-0.72, 12.84, 18.56], [-0.73, 14.98, 20.48], [0.74, 13.29, 22.39], [-0.73, 11.6, 24.3], [-0.73, 13.75, 26.2], [0.74, 12.06, 28.12], [3.67, 10.28, 3.02], [3.67, 8.11, 4.94], [2.2, 9.79, 6.85], [3.67, 11.48, 8.76], [3.67, 9.3, 10.66], [2.21, 10.99, 12.57], [5.19, 8.78, 14.49], [2.23, 10.66, 16.65], [3.67, 8.97, 18.54], [3.67, 11.13, 20.47], [5.14, 9.44, 22.38], [3.67, 7.75, 24.29], [3.67, 9.91, 26.2], [5.14, 8.21, 28.12], [2.2, 14.12, 3.02], [2.2, 11.96, 4.94], [0.73, 13.64, 6.85], [2.2, 15.32, 8.75], [2.2, 13.16, 10.67], [0.74, 14.86, 12.6], [3.67, 12.67, 14.55], [0.75, 14.54, 16.62], [2.21, 12.83, 18.55], [2.2, 14.98, 20.49], [3.67, 13.28, 22.39], [2.2, 11.6, 24.29], [2.2, 13.75, 26.2], [3.67, 12.06, 28.11]]}, "run_times": ["search for forms and paths on the learned potential PET-MAD (255 atoms): 2,142 s on 16 vCPUs (AMD EPYC).", "force constants on the learned potential PET-MAD, from which DFT's optimiser starts, 9 runs (255 atoms): 86 to 188 s each on 8 vCPUs (AMD EPYC, Intel Xeon).", "r²SCAN relaxations of forms, paths and saddles in the DFT code, 10 runs (255 atoms): 33 to 133 s each on one H100.", "search for forms and paths on the learned potential PET-MAD, 8 runs (127 to 255 atoms): 2 to 312 s each on 8 vCPUs (AMD EPYC, Intel Xeon).", "r²SCAN single point, with a search for lower electronic states, in the DFT code, 14 runs (127 to 255 atoms): 50 to 364 s each on one H100.", "PBEsol stresses of the perfect crystal, for its lattice, in the DFT code (2 atoms): 7 s on 16 vCPUs (AMD EPYC).", "PBEsol single point, with a search for lower electronic states, in the DFT code, 5 runs (127 to 255 atoms): 27 to 77 s each on one H100.", "RPBE stresses of the perfect crystal, for its lattice, in the DFT code (2 atoms): 10 s on 16 vCPUs (AMD EPYC).", "RPBE single point, with a search for lower electronic states, in the DFT code, 5 runs (127 to 255 atoms): 28 to 115 s each on one H100.", "r²SCAN single point, with a search for lower electronic states, in the DFT code (256 atoms): 68 s on one H200.", "PBEsol single point, with a search for lower electronic states, in the DFT code (256 atoms): 47 s on one H200.", "RPBE single point, with a search for lower electronic states, in the DFT code (256 atoms): 43 s on one H200.", "r²SCAN relaxations of forms, paths and saddles in the DFT code, 3 runs (127 atoms): 670 to 1,045 s each on 8 vCPUs (AMD EPYC 9755).", "r²SCAN single point, with a search for lower electronic states, in the DFT code (128 atoms): 491 s on 16 vCPUs (AMD EPYC).", "PBEsol single point, with a search for lower electronic states, in the DFT code (128 atoms): 308 s on 16 vCPUs (AMD EPYC).", "RPBE single point, with a search for lower electronic states, in the DFT code (128 atoms): 261 s on 16 vCPUs (AMD EPYC)."]}